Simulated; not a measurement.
{"series": "The wires of W2N (fcc metal with ordered N in half of its octahedral holes) along [110]", "what_changes": "the diameter, and with it the cross-section's shape and any surplus element", "about": "These values are gathered from the members' own records, and the series may have further members that aren't given here. A pair of members is compared in the methods that have both. The methods disagree on it if two put it in opposite orders, each by more than any stated margin, and it's otherwise too close to tell if one is within that margin. Signs are counted likewise. A percentage is null where the mean size is within the margin. Agreement between methods doesn't show that they're right.", "quantities": [{"quantity": "the ballistic conductance per area along [110], in 1/(fΩ m²)"}, {"quantity": "the excess energy over the bulk and any surplus element, for the nominal surface, in J/m²", "methods_and_checks": ["Plane-wave DFT in VASP, for perfect, free-standing cuts through the crystal, relaxed in r²SCAN in their shortest repeat, and scaled to each other method's lattice. PBEsol+SOC has spin–orbit coupling. Sizes are nominal. The ballistic conductance counts the open channels at 300 K, and isn't a resistivity. It hasn't been checked against measurements."], "members": [{"member": "0.48 nm, of W6N3", "note": "An atom moved by 0.9 Å from the ideal cut, so this has partly rebuilt itself, and may no longer have the named faces or the crystal's packing. It has moments in r²SCAN, unlike the bulk in these runs. r²SCAN tends to overestimate a metal's moments, so they may be too large or spurious. The methods differ by over half on the largest moment, which is part of their spread. In r²SCAN two starts ended in different states of the spins, and this is the lowest that we found.", "r²SCAN": 2.67, "PBEsol": 2.89, "RPBE": 2.2}, {"member": "0.55 nm, of W8N4", "note": "An atom moved by 0.7 Å from the ideal cut, so this has partly rebuilt itself, and may no longer have the named faces or the crystal's packing. It has moments in r²SCAN, unlike the bulk in these runs. r²SCAN tends to overestimate a metal's moments, so they may be too large or spurious. The methods differ by over half on the largest moment, which is part of their spread. Its moments gain only 21 meV, on few k-points, and weren't checked on denser ones, which removed some such gains in other wires. PBEsol's state has some spin, which PBEsol+SOC leaves out, so their difference needn't have the size, or even the sign, of spin–orbit coupling's own effect. In r²SCAN and RPBE it has a gap, so only thermal carriers conduct, and their number is very unsure, as these functionals usually underestimate gaps. The work function is then counted from within that gap. In PBEsol the conductance changes by over half within 0.1 eV of the chemical potential, so a small error in the levels would move it much.", "r²SCAN": 2.74, "PBEsol": 2.97, "RPBE": 2.27}, {"member": "0.78 nm, of W16N8", "note": "An atom moved by 1.2 Å from the ideal cut, so this has partly rebuilt itself, and may no longer have the named faces or the crystal's packing. It has moments in r²SCAN, unlike the bulk in these runs. r²SCAN tends to overestimate a metal's moments, so they may be too large or spurious. The methods differ by over half on the largest moment, which is part of their spread. Its moments gain only 24 meV, on few k-points, and weren't checked on denser ones, which removed some such gains in other wires. PBEsol's state has some spin, which PBEsol+SOC leaves out, so their difference needn't have the size, or even the sign, of spin–orbit coupling's own effect.", "r²SCAN": 2.7, "PBEsol": 2.96, "RPBE": 2.23}], "agreement": {"margin": 0.03, "all methods": {"on_each_member's_sign": {"agree": 3, "disagree": 0}, "on_each_pair's_order": {"agree": 1, "disagree": 0, "too_close_to_tell": 2}}, "PBEsol against r²SCAN": {"on_each_member's_sign": {"agree": 3, "disagree": 0}, "on_each_pair's_order": {"agree": 1, "disagree": 0, "too_close_to_tell": 2}, "mean_difference": 0.237, "mean_absolute_difference_as_percent_of_the_mean_size": 8.8, "mean_absolute_difference_in_changes_between_members_as_percent_of_their_mean_size": 57.1}, "RPBE against r²SCAN": {"on_each_member's_sign": {"agree": 3, "disagree": 0}, "on_each_pair's_order": {"agree": 2, "disagree": 0, "too_close_to_tell": 1}, "mean_difference": -0.47, "mean_absolute_difference_as_percent_of_the_mean_size": 17.4, "mean_absolute_difference_in_changes_between_members_as_percent_of_their_mean_size": 0.0}}}]}